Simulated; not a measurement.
{"material": "Pmn2₁ Ag₃AsS₄(010) on P-3m1 ZrS₂(0001)", "family": "junctions of semiconductors and insulators", "design": {"substrate": "ZrS2", "film": "Ag3AsS4", "fit": 1}, "method": "One abrupt interface between two stoichiometric slabs in vacuum, at 0 K, with the film strained to the substrate. Indices are on the axes of each space group's standard setting. Each crystal was relaxed beforehand in r²SCAN+rVV10 in VASP. The learned potential PET-MAD ranked its faces and endings, and with D3 chose the arrangement, and but for magnetic metals and some other magnets set the film's thinning and inner displacements and each slab's far face, which DFT holds as they are. r²SCAN+rVV10 in our DFT code (PAW, 480 eV, dipole correction) relaxed up to 6 Å on each side of the interface, and the same atoms of each slab alone, for up to three pairs of endings. The values are those of the pair with the highest work of separation less the cost of its two cuts, which is the potential's less what the bare slabs gain in DFT. Band edges are those of the unstrained bulk crystals in HSE06, plus any spin–orbit shift from r²SCAN in VASP, lined up by the atoms' potentials in each slab's middle, and followed to the interface along any field there.", "check_against_measurements": {"summary": "The valence offsets were compared with published measurements on 103 pairs, whatever face was measured, and the conduction offsets on 40, many of them derived from measured gaps. They were 0.91 and 0.93 eV off (root mean square). Half of the valence offsets were within 0.38 eV, but 19 missed by over 1 eV, and the worst by 3.9 eV. Sorted afterwards, those with a face that is said to be made neutral by a partly filled plane, or with a warning of a field, did no better than predicting no change, and those with a gap of over 6 eV were about 1.2 eV off. The work and the dipole are unchecked. About a fifth of the library was added after this comparison: most of its magnets, ordered alloys and semimetals, every crystal of over 24 atoms, and those with Pr, Nd or a noble gas.", "properties": {"valence offset": {"bar": "missed, with a mean error in a change of 0.92 eV, against a bar of 0.35 and 1.76 for predicting no change", "least_change_taken_as_resolved": "0.95 eV"}, "conduction offset": {"bar": "missed, with a mean error in a change of 0.70 eV, against a bar of 0.35 and 1.42 for predicting no change", "least_change_taken_as_resolved": "0.95 eV"}}}, "warnings": ["Nothing tests how far the two crystals would react in time, or whether this interface could be grown. Other faces, endings or oxygen contents can give very different values."], "caution": "Some of these results are doubtful; see the notes after them.", "substrate": {"formula": "ZrS2", "space_group": "P-3m1", "lattice_lengths_A": [3.678, 3.678, 5.856], "face": "(0001)", "cells_in_the_ending": 1, "outer_planes_before_relaxing": "S, Zr at 1.4 Å, S at 2.9 Å", "on_the_relaxed_bare_face": "each element's outermost atom lies at a depth of 0.0 Å for S and 1.4 Å for Zr", "hse06_gap_eV": 1.67, "r2scan_rvv10_gap_without_spin_orbit_coupling_eV": 1.17, "spin_orbit_coupling_included": true, "bare_ionisation_energy_eV": 6.84, "bare_electron_affinity_eV": 5.17}, "film": {"formula": "Ag3AsS4", "space_group": "Pmn2_1", "lattice_lengths_A": [7.725, 6.966, 6.558], "face": "(010)", "cells_in_the_ending": 1, "outer_planes_before_relaxing": "S₂, Ag₂ at 0.3 Å, AgAsS at 1.2 Å, S at 1.7 Å", "on_the_relaxed_bare_face": "each element's outermost atom lies at a depth of 0.0 Å for S, 1.0 Å for Ag and 1.2 Å for As", "note": "The lattice lengths are the unstrained crystal's, and the bare levels the strained film's.", "hse06_gap_eV": 1.59, "r2scan_rvv10_gap_without_spin_orbit_coupling_eV": 0.87, "spin_orbit_coupling_included": true, "bare_ionisation_energy_eV": 6.24, "bare_electron_affinity_eV": 4.65}, "fit": "1 cell of Ag₃AsS₄(010) on 4 of ZrS₂(0001), with [001] along [1-100], in 46.9 Å² and 112 atoms; the film is strained by −2.9% and −4.8% in the plane and +4.3% along its normal", "values": {"valence_offset_eV": 0.89, "conduction_offset_eV": 0.81, "work_of_separation_J_per_m2": 0.25, "shortest_distance_across_A": 2.9, "interface_dipole_eV": 0.3, "alignment": "staggered (type II), with the lower conduction edge in ZrS₂ and the higher valence edge in Ag₃AsS₄"}, "standard_errors": {}, "definitions": {"valence_offset_eV": "The film's valence edge less the substrate's.", "conduction_offset_eV": "The film's conduction edge less the substrate's.", "work_of_separation_J_per_m2": "The energy to part the interface into two relaxed slabs, with the film still strained.", "shortest_distance_across_A": "The shortest distance between an atom of the substrate and one of the film.", "interface_dipole_eV": "How far joining raises the film's levels against the substrate's, from where a common vacuum level puts them."}, "search": ["the learned potential PET-MAD, with D3's dispersion, relaxed 32 placings, and has a work of separation of 0.34 J/m² for this one", "ZrS₂ ends, before relaxing and in one cell of its face, in S, Zr at 1.4 Å, S at 2.9 Å", "Ag₃AsS₄ ends, before relaxing and in one cell of its face, in S₂, Ag₂ at 0.3 Å, AgAsS at 1.2 Å, S at 1.7 Å"], "other_endings": [], "bonding": "shortest distance across 2.90 Å (Ag–S, the film's atom first); contacts within 1.17 times their covalent radii and 0.7 Å of both atoms' shortest: Ag–S 4.3 per nm² at 2.90–2.91 Å", "structure": {"cell_A": [[0.0, 6.37, 0.0], [-7.356, 0.0, 0.0], [0.0, 0.0, 64.0]], "symbols": "S Zr S S Zr S S Zr S S Zr S S Zr S S Zr S S Zr S S Zr S S Zr S S Zr S S Zr S S Zr S S Zr S S Zr S S Zr S S Zr S S S Ag Ag As S Ag S S Ag S As Ag Ag S S S S Ag Ag As S Ag S S Ag S As Ag Ag S S S S Ag Ag As S Ag S S Ag S As Ag Ag S S S S Ag Ag As S Ag S S Ag S As Ag Ag S S", "substrate_atoms": 48, "positions_from_the_learned_potential_A": [[-1.84, 1.05, 7.02], [-3.68, 6.36, 8.46], [-3.68, 2.12, 9.89], [-1.84, 1.06, 12.82], [-3.68, -0.0, 14.26], [-3.68, 2.12, 15.7], [-1.84, 1.06, 18.67], [-3.68, -0.0, 20.11], [-3.68, 2.12, 21.55], [-1.83, 1.03, 24.5], [-3.66, 0.01, 25.97], [-3.66, 2.17, 27.32], [-3.68, 4.24, 7.02], [-5.52, 3.17, 8.46], [-5.52, 5.3, 9.89], [-3.68, 4.25, 12.82], [-5.52, 3.19, 14.26], [-5.52, 5.31, 15.7], [-3.68, 4.25, 18.67], [-5.52, 3.19, 20.11], [-5.52, 5.31, 21.55], [-3.66, 4.29, 24.47], [-5.5, 3.18, 25.84], [-5.49, 5.29, 27.42], [-5.52, 1.05, 7.02], [-0.0, 6.36, 8.46], [-0.0, 2.12, 9.89], [-5.52, 1.06, 12.82], [0.0, 0.0, 14.26], [0.0, 2.12, 15.7], [-5.52, 1.06, 18.67], [0.0, 0.0, 20.11], [0.0, 2.12, 21.55], [-5.5, 1.03, 24.5], [-7.34, 0.02, 25.97], [-7.34, 2.16, 27.28], [-0.0, 4.24, 7.02], [-1.84, 3.17, 8.46], [-1.84, 5.3, 9.89], [0.0, 4.25, 12.82], [-1.84, 3.19, 14.26], [-1.84, 5.31, 15.7], [0.0, 4.25, 18.67], [-1.84, 3.19, 20.11], [-1.84, 5.31, 21.55], [-7.34, 4.3, 24.47], [-1.82, 3.18, 25.85], [-1.83, 5.29, 27.42], [-5.38, 5.3, 56.98], [-1.92, 5.3, 56.97], [-5.76, 1.11, 55.97], [-1.53, 1.11, 55.96], [-3.65, 4.7, 55.8], [-3.65, 2.52, 55.72], [-7.32, 5.06, 55.36], [-7.32, 2.55, 54.73], [-3.64, 5.65, 53.79], [-3.65, 1.91, 53.28], [-7.33, 5.7, 52.92], [-7.32, 1.51, 52.8], [-5.17, 4.6, 52.06], [-2.11, 4.57, 52.05], [-5.6, 2.15, 51.66], [-1.7, 2.15, 51.66], [-5.38, 5.34, 49.59], [-1.92, 5.34, 49.59], [-5.79, 1.39, 49.2], [-1.49, 1.41, 49.19], [-3.65, 4.71, 48.4], [-3.65, 2.53, 48.33], [-7.33, 5.05, 48.06], [-7.3, 2.5, 47.54], [-3.63, 5.69, 46.44], [-3.64, 1.88, 45.93], [-7.34, 5.71, 45.66], [-7.32, 1.52, 45.58], [-5.17, 4.6, 44.79], [-2.11, 4.57, 44.78], [-5.6, 2.15, 44.39], [-1.7, 2.15, 44.39], [-5.38, 5.34, 42.32], [-1.92, 5.34, 42.32], [-5.79, 1.39, 41.93], [-1.49, 1.41, 41.92], [-3.65, 4.71, 41.14], [-3.65, 2.53, 41.06], [-7.33, 5.05, 40.79], [-7.3, 2.5, 40.27], [-3.63, 5.69, 39.17], [-3.64, 1.88, 38.66], [-7.34, 5.71, 38.39], [-7.32, 1.52, 38.31], [-5.17, 4.6, 37.52], [-2.11, 4.57, 37.51], [-5.6, 2.15, 37.13], [-1.7, 2.15, 37.12], [-5.38, 5.34, 35.06], [-1.92, 5.34, 35.05], [-5.86, 1.38, 34.62], [-1.45, 1.39, 34.61], [-3.65, 4.69, 33.86], [-3.65, 2.52, 33.92], [-7.32, 5.19, 33.47], [-7.32, 2.6, 33.03], [-3.66, 5.67, 31.9], [-3.65, 1.9, 31.51], [-7.33, 5.8, 31.08], [-7.33, 1.63, 31.04], [-5.23, 4.63, 30.18], [-2.08, 4.63, 30.18], [-5.54, 2.17, 29.92], [-1.76, 2.17, 29.93]], "relaxed_positions_A": [[-1.84, 1.05, 7.02], [-3.68, 6.36, 8.46], [-3.68, 2.12, 9.89], [-1.84, 1.06, 12.82], [-3.68, 0.0, 14.26], [-3.68, 2.12, 15.7], [-1.84, 1.06, 18.67], [-3.68, 0.0, 20.11], [-3.68, 2.12, 21.55], [-1.83, 1.02, 24.5], [-3.66, 0.01, 25.98], [-3.66, 2.16, 27.32], [-3.68, 4.24, 7.02], [-5.52, 3.17, 8.46], [-5.52, 5.3, 9.89], [-3.68, 4.25, 12.82], [-5.52, 3.19, 14.26], [-5.52, 5.31, 15.7], [-3.68, 4.25, 18.67], [-5.52, 3.19, 20.11], [-5.52, 5.31, 21.55], [-3.66, 4.28, 24.46], [-5.5, 3.18, 25.86], [-5.49, 5.28, 27.43], [-5.52, 1.05, 7.02], [-0.0, 6.36, 8.46], [-0.0, 2.12, 9.89], [-5.52, 1.06, 12.82], [0.0, 0.0, 14.26], [0.0, 2.12, 15.7], [-5.52, 1.06, 18.67], [0.0, 0.0, 20.11], [0.0, 2.12, 21.55], [-5.49, 1.02, 24.5], [-7.34, 0.02, 25.97], [-7.34, 2.15, 27.28], [-0.0, 4.24, 7.02], [-1.84, 3.17, 8.46], [-1.84, 5.3, 9.89], [0.0, 4.25, 12.82], [-1.84, 3.19, 14.26], [-1.84, 5.31, 15.7], [0.0, 4.25, 18.67], [-1.84, 3.19, 20.11], [-1.84, 5.31, 21.55], [-7.34, 4.29, 24.47], [-1.82, 3.18, 25.86], [-1.83, 5.28, 27.43], [-5.38, 5.31, 56.98], [-1.92, 5.31, 56.98], [-5.77, 1.11, 55.97], [-1.53, 1.11, 55.96], [-3.65, 4.71, 55.8], [-3.65, 2.53, 55.72], [-7.33, 5.07, 55.36], [-7.33, 2.56, 54.73], [-3.64, 5.66, 53.79], [-3.65, 1.92, 53.28], [-7.33, 5.71, 52.92], [-7.33, 1.51, 52.8], [-5.18, 4.61, 52.06], [-2.12, 4.58, 52.05], [-5.6, 2.16, 51.66], [-1.7, 2.16, 51.66], [-5.38, 5.35, 49.59], [-1.93, 5.35, 49.59], [-5.79, 1.4, 49.2], [-1.49, 1.42, 49.19], [-3.65, 4.72, 48.41], [-3.65, 2.54, 48.33], [-7.33, 5.06, 48.06], [-7.31, 2.51, 47.54], [-3.64, 5.7, 46.44], [-3.64, 1.89, 45.93], [-7.34, 5.72, 45.66], [-7.33, 1.53, 45.58], [-5.18, 4.61, 44.79], [-2.12, 4.58, 44.78], [-5.6, 2.16, 44.4], [-1.7, 2.16, 44.39], [-5.38, 5.35, 42.32], [-1.93, 5.35, 42.32], [-5.79, 1.4, 41.94], [-1.49, 1.42, 41.92], [-3.65, 4.72, 41.14], [-3.65, 2.54, 41.06], [-7.33, 5.06, 40.79], [-7.31, 2.51, 40.27], [-3.64, 5.7, 39.18], [-3.64, 1.89, 38.66], [-7.34, 5.72, 38.39], [-7.33, 1.53, 38.31], [-5.18, 4.61, 37.52], [-2.12, 4.58, 37.51], [-5.6, 2.16, 37.13], [-1.7, 2.16, 37.12], [-5.38, 5.35, 35.06], [-1.93, 5.35, 35.06], [-5.86, 1.41, 34.66], [-1.45, 1.41, 34.65], [-3.65, 4.71, 33.88], [-3.65, 2.53, 33.92], [-7.33, 5.21, 33.5], [-7.33, 2.6, 33.02], [-3.66, 5.69, 31.92], [-3.66, 1.93, 31.53], [-7.33, 5.79, 31.09], [-7.33, 1.62, 31.05], [-5.25, 4.59, 30.24], [-2.06, 4.6, 30.24], [-5.54, 2.15, 29.93], [-1.77, 2.15, 29.93]], "largest_force_eV_per_A": 0.044}, "notes_on_the_results": {"warnings": ["The slab of Ag₃AsS₄ carries a field, by which its levels are put 0.15 eV higher at the interface than in its middle. The values are less sure for that.", "In the joined cell, through much of the slab of Ag₃AsS₄, some distances between neighbours have changed by about 0.3 Å beyond any strain, so it may no longer have the structure that is named."]}, "run_times": ["structure search with the learned potential PET-MAD and D3 (112 atoms): 124 s on 16 vCPUs (AMD EPYC).", "r²SCAN+rVV10 potentials and edges of a bulk crystal in our DFT code, 2 runs (3 to 16 atoms): 11 to 13 s each on 16 vCPUs (AMD EPYC, Intel Xeon).", "HSE06 band edges of a bulk crystal in our DFT code, 2 runs (3 to 16 atoms): 8 to 12 s each on 16 vCPUs (AMD EPYC, Intel Xeon).", "r²SCAN+rVV10 relaxation of a slab in our DFT code, 3 runs (48 to 112 atoms): 28 to 316 s each on 16 vCPUs (Intel Xeon).", "r²SCAN+rVV10 single point of a slab in our DFT code, 3 runs (48 to 112 atoms): 33 to 297 s each on 16 vCPUs (Intel Xeon)."]}